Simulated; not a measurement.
{"formula": "Ca2Rh3Au", "space_group": "R-3m", "property": "plasma frequency and Fermi velocity", "method": {"name": "r²SCAN", "program": "The DFT code and BoltzTraP2 26.3.1", "known_error": "In our tests on 28 metals, its plasma frequencies missed the measured ones by 13% in the median and were mostly too high, most of all in the magnets Fe and FeSn, at 1.7 and 2.6 times the measured."}, "notes": ["BoltzTraP2 interpolated the bands from 663 irreducible k-points. The sums over the Fermi surface are at 300 K, without spin–orbit coupling. The plasma frequency is Drude's, unscreened. All electrons are taken to have one mean free path λ, which isn't calculated. Correlations that make electrons heavier are left out.", "These are the figures of the magnetic order that is given, and can change much with that order."], "caution": "The crystal's structure or ground state is in some doubt; see the notes after the results.", "structure": {"cell": {"a": 5.353, "c": 13.314}, "sites": [["Ca", "6c", 0, 0, 0.3783], ["Rh", "9d", 0.5, 0, 0.5], ["Au", "3a", 0, 0, 0]], "relaxed_in": "r²SCAN", "starting_structure": "a guess, made by putting other elements into another crystal's structure, and relaxing or resizing it with learned potentials"}, "values": {"plasma_frequency_eV": 3.31, "rms_fermi_velocity_1e5_m_per_s": 3.62, "resistivity_times_mean_free_path_1e-16_ohm_m2": 19.0, "lowest_plasma_frequency_eV": 1.82, "highest_plasma_frequency_eV": 3.84, "resistivity_times_mean_free_path_along_best_axis_1e-16_ohm_m2": 14.5, "resistivity_times_mean_free_path_along_worst_axis_1e-16_ohm_m2": 48.0}, "ground_state": {"method": "r²SCAN", "program": "dft", "energy_above_hull_meV_per_atom": 1, "magnetic_order": "antiferromagnetic"}, "notes_on_the_results": {"notes": ["The plasma frequency is 3.84 eV in the ab plane and 1.82 along c, with a root mean square of 3.31. On their own k-mesh, these sums have 0.59 states per eV and atom at the Fermi level.", "The resistivity times λ is 14.5 × 10⁻¹⁶ Ω m² in the ab plane and 48.0 along c, with a harmonic mean of 19.0.", "The remaining notes are on the crystal's structure and ground state.", "Only some starts reach its moments, and DFT often gives such a metal moments that the real one lacks, so this one's may not be real."]}, "run_times": {"this_property": ["r²SCAN single point with band energies, 8 runs (12 atoms, 512 k-points, spin-polarised): from 21 s (bands at 48 k-points) to 74 s (bands at 320 k-points) on 16 vCPUs (AMD EPYC), summing to 7.0 min.", "BoltzTraP2, band interpolation and Boltzmann transport, 4 runs (12 atoms, 24 bands): from 5 s (48 irreducible k-points) to 10 s (663 irreducible k-points) on 4 vCPUs (Intel Xeon), summing to 31 s.", "Together these used 1.9 vCPU-hours."]}}